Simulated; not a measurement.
{"title": "S dissolved in VSi₂, between its sites and at its vacancies", "series": ["Light impurities in VSi₂, at Si vacancies", "Light impurities in VSi₂, at V vacancies", "Light impurities in VSi₂, between the sites", "S in silicides, at vacancies", "S in silicides, between the sites"], "method": "Plane-wave PAW DFT in VASP 6.6.1, in a neutral periodic cell of the ideal crystal, of fixed size, with no spin–orbit coupling. The supercells have no spin, though PBEsol tested the guest's main structures for a moment. The learned potentials PET-MAD-S 1.6 and PET-OMat-S 1.0 proposed structures and shaped the optimiser's steps, and give none of the values. r²SCAN relaxed them with quicker settings: a coarse 2×2×2 k-mesh, a smearing of 0.2 eV, a cutoff of 400 eV, and softer PAW datasets, some with fewer semicore shells. Those also gave the guest's force constants, by central differences with the host held still. Its final energies are single points at 500 eV, with the recommended or harder datasets, on a 5×4×4 mesh in the coarse mesh's density (Harris's energy), extrapolated from a smearing of 0.1 eV to none. For those each structure was given any symmetry that it had within 0.1 Å, and stretched to those datasets' lattice, which was relaxed at 800 eV. r²SCAN+rVV10, PBEsol and RPBE gave single points at those structures on the coarse mesh, stretched to each one's own lattice (for r²SCAN+rVV10 only to first order, by the pressure), and take r²SCAN's correction for the mesh and its force constants. Each relaxed its own gases and elements.", "search": "Each potential relaxed the guest from starts all over the crystal and within 2.8 Å of each vacancy, and shook the lowest forms. Forms with a neighbour of another element in the vacancy, and the guest at that neighbour's site, were also sought. r²SCAN screened the unlike low ones by single points, and relaxed the likeliest. A lower form can be missed, and the guest meets no other defect or guest. Twenty random cases were searched again, harder and from another seed but with the same potentials. They gave no lower interstitial, and one trap that was 0.04 eV lower. ", "definitions": "A solution energy is that of putting one guest atom in the crystal, in the lowest form found, and is positive where that costs energy. It's static unless it has the zero-point energies, of the guest and the gas alone. At a vacancy the guest may take the empty site or lie beside it, and the removed atom joins its own pure element (diamond-cubic Si; body-centred cubic V), so those energies are lower in a crystal that is poor in that element, and the sites are not for one equilibrium. A binding energy is that gained when an interstitial guest meets a vacancy that is already there. A solubility is the guests per host atom in equilibrium with 1 bar of each named gas, for an ideal gas and guests that don't meet. Above about −2 it only says how far the guest's activity must fall for the solution to be dilute, and any compound that the guest forms with the host would cap it. Values at a temperature count the guest's own harmonic vibrations and its equivalent places, but not the host's vibrations, expansion, melting or changes of phase, which can be worth a decade or two. A relaxation volume is the defect's swelling of the crystal at a fixed shape: the rise in the cell's pressure times its volume, over the bulk modulus for an even scaling of the perfect crystal. A free crystal's can differ much where the crystal is anisotropic or its atoms shift under pressure, and a small one even in sign. The strain energy is roughly what the even swelling would release, and hasn't been taken off.", "known_errors": "We found no sound measurement for this sort of guest and host, so these values are unchecked. In tests, a still finer mesh moved solution and binding energies by up to 0.07 eV (6%) in eight cases, harder datasets at 600 eV by up to 0.04 eV (1%) in six, and a self-consistent density moved five solution energies by up to 0.03 eV (1%). Seventeen metals' vacancies were within 3% of a second program's. The fine mesh's own correction can be 0.6 eV (20 to 60%), so the other methods, which borrow it, aren't wholly independent. The cell's size wasn't tested. Relaxation volumes come from the coarse mesh, and were up to 12% off for five interstitials, and probably about 20% for copper's vacancy, though one doubtful test gave 50%.", "host": {"name": "VSi₂", "structure": "CrSi₂ type", "space_group": "P6_222 (180)", "r²SCAN lattice constants, Å": [4.532, 4.532, 6.327], "r²SCAN bulk modulus, under a uniform stretch with no relaxation, GPa": 189, "supercell": "162 sites, about 13 Å or more from their images", "formation energy, eV per atom": {"r²SCAN": -0.46, "r²SCAN+rVV10": -0.49, "PBEsol": -0.59, "RPBE": -0.45}, "r²SCAN mean Bader charges, e": {"V": 0.86, "Si": -0.43}}, "forms": {"as an interstitial": {"solution energy, eV": {"from S₂ gas": {"static": {"r²SCAN": 4.76, "r²SCAN+rVV10": 4.6, "PBEsol": 4.26, "RPBE": 4.83}, "with zero-point energies": {"r²SCAN": 4.8, "r²SCAN+rVV10": 4.64, "PBEsol": 4.3, "RPBE": 4.88}}, "from H₂S, leaving H₂": {"static": {"r²SCAN": 5.58, "r²SCAN+rVV10": 5.41, "PBEsol": 5.22, "RPBE": 5.61}, "with zero-point energies": {"r²SCAN": 5.5, "r²SCAN+rVV10": 5.34, "PBEsol": 5.15, "RPBE": 5.54}}}, "agreement": "r²SCAN, r²SCAN+rVV10, PBEsol and RPBE put the static solution energy from S₂ gas from 4.26 to 4.83 eV, a spread of 12% of r²SCAN's value.", "log₁₀ of the solubility in this form": {"under S₂": {"100 °C": {"r²SCAN": -70.3, "r²SCAN+rVV10": -68.1, "PBEsol": -63.5, "RPBE": -71.3}, "400 °C": {"r²SCAN": -41.4, "r²SCAN+rVV10": -40.2, "PBEsol": -37.7, "RPBE": -42.0}, "800 °C": {"r²SCAN": -28.0, "r²SCAN+rVV10": -27.2, "PBEsol": -25.6, "RPBE": -28.3}}, "under H₂S and H₂": {"100 °C": {"r²SCAN": -78.2, "r²SCAN+rVV10": -76.0, "PBEsol": -73.4, "RPBE": -78.6}, "400 °C": {"r²SCAN": -44.8, "r²SCAN+rVV10": -43.5, "PBEsol": -42.1, "RPBE": -45.0}, "800 °C": {"r²SCAN": -29.1, "r²SCAN+rVV10": -28.4, "PBEsol": -27.5, "RPBE": -29.3}}}, "r²SCAN's lowest form": {"form": "The guest lies 1.66 Å from the nearest site, which is one of Si.", "guest's nearest atoms' distances, Å": {"Si": [2.19, 2.19, 2.19, 2.19], "V": [2.49, 2.49, 2.49, 2.49]}, "guest's Bader charge, e": -2.01, "guest's Bader volume, Å³": 16.8, "quanta of the guest's vibrations, meV": [40, 41, 47], "relaxation volume, Å³": 18.2, "strain energy of the fixed cell, eV": 0.1, "atoms around the guest (x y z from it, Å)": "Si 1.60 0.62 -1.36; Si -0.26 1.70 1.36; Si 0.26 -1.70 1.36; Si -1.60 -0.62 -1.36; V 2.26 -0.05 1.06; V -2.26 0.05 1.06; V -1.17 1.93 -1.06; V 1.17 -1.93 -1.06; Si -1.15 0.59 3.24; Si -1.09 0.70 -3.24; Si 1.15 -0.59 3.24; Si 1.09 -0.70 -3.24"}}, "at the Si vacancy": {"lone vacancy's formation energy, eV": {"r²SCAN": 2.22, "r²SCAN+rVV10": 2.34, "PBEsol": 2.53, "RPBE": 2.09}, "solution energy, with the making of the vacancy, eV": {"from S₂ gas": {"static": {"r²SCAN": 0.2, "r²SCAN+rVV10": 0.03, "PBEsol": -0.13, "RPBE": 0.51}, "with zero-point energies": {"r²SCAN": 0.23, "r²SCAN+rVV10": 0.06, "PBEsol": -0.1, "RPBE": 0.54}}, "from H₂S, leaving H₂": {"static": {"r²SCAN": 1.02, "r²SCAN+rVV10": 0.84, "PBEsol": 0.84, "RPBE": 1.28}, "with zero-point energies": {"r²SCAN": 0.94, "r²SCAN+rVV10": 0.76, "PBEsol": 0.75, "RPBE": 1.2}}}, "binding energy, eV": {"static": {"r²SCAN": 6.78, "r²SCAN+rVV10": 6.91, "PBEsol": 6.92, "RPBE": 6.41}, "with zero-point energies": {"r²SCAN": 6.79, "r²SCAN+rVV10": 6.92, "PBEsol": 6.93, "RPBE": 6.42}}, "agreement": "r²SCAN, r²SCAN+rVV10, PBEsol and RPBE put the static binding energy from 6.41 to 6.92 eV, a spread of 8% of r²SCAN's value.", "log₁₀ of the vacancies per host atom that would trap half of the guests": {"100 °C": {"r²SCAN": -92.3, "r²SCAN+rVV10": -94.1, "PBEsol": -94.2, "RPBE": -87.3}, "400 °C": {"r²SCAN": -51.5, "r²SCAN+rVV10": -52.5, "PBEsol": -52.6, "RPBE": -48.7}, "800 °C": {"r²SCAN": -32.6, "r²SCAN+rVV10": -33.2, "PBEsol": -33.2, "RPBE": -30.8}}, "in r²SCAN": {"form": "The guest is on a site of Si, 0.06 Å from its centre.", "guest's nearest atoms' distances, Å": {"V": [2.42, 2.42, 2.52, 2.52, 2.67], "Si": [2.53, 2.53, 2.58, 2.76, 2.76, 3.04, 3.04]}, "guest's Bader charge, e": -1.12, "guest's Bader volume, Å³": 15.5, "quanta of the guest's vibrations, meV": [33, 34, 38], "relaxation volume, Å³": -0.1, "strain energy of the fixed cell, eV": 0.0, "atoms around the guest (x y z from it, Å)": "V 1.19 -0.59 2.03; V 0.08 1.32 -2.03; V -2.14 1.33 0.00; V 0.08 -2.52 0.00; Si -1.09 0.69 2.18; Si 0.05 -1.29 -2.18; Si -2.23 -1.29 0.00; V 2.31 1.34 0.00; Si 0.12 2.76 0.02; Si 2.45 -1.27 -0.02; Si -2.18 0.02 -2.12; Si -1.07 -1.90 2.12; Si 2.40 0.02 -2.12; Si 1.22 2.07 2.12"}}, "at the V vacancy": {"lone vacancy's formation energy, eV": {"r²SCAN": 3.3, "r²SCAN+rVV10": 3.36, "PBEsol": 3.22, "RPBE": 3.01}, "solution energy, with the making of the vacancy, eV": {"from S₂ gas": {"static": {"r²SCAN": 4.48, "r²SCAN+rVV10": 4.3, "PBEsol": 3.67, "RPBE": 4.21}, "with zero-point energies": {"r²SCAN": 4.51, "r²SCAN+rVV10": 4.34, "PBEsol": 3.7, "RPBE": 4.25}}, "from H₂S, leaving H₂": {"static": {"r²SCAN": 5.29, "r²SCAN+rVV10": 5.12, "PBEsol": 4.63, "RPBE": 4.98}, "with zero-point energies": {"r²SCAN": 5.21, "r²SCAN+rVV10": 5.04, "PBEsol": 4.55, "RPBE": 4.91}}}, "binding energy, eV": {"static": {"r²SCAN": 3.58, "r²SCAN+rVV10": 3.66, "PBEsol": 3.82, "RPBE": 3.63}, "with zero-point energies": {"r²SCAN": 3.59, "r²SCAN+rVV10": 3.67, "PBEsol": 3.83, "RPBE": 3.64}}, "agreement": "r²SCAN, r²SCAN+rVV10, PBEsol and RPBE put the static binding energy from 3.58 to 3.82 eV, a spread of 7% of r²SCAN's value.", "log₁₀ of the vacancies per host atom that would trap half of the guests": {"100 °C": {"r²SCAN": -49.6, "r²SCAN+rVV10": -50.7, "PBEsol": -52.9, "RPBE": -50.3}, "400 °C": {"r²SCAN": -28.1, "r²SCAN+rVV10": -28.7, "PBEsol": -29.9, "RPBE": -28.5}, "800 °C": {"r²SCAN": -18.1, "r²SCAN+rVV10": -18.5, "PBEsol": -19.2, "RPBE": -18.3}}, "in r²SCAN": {"form": "The guest lies 0.83 Å from the nearest site, which is one of V. Site with no atom of its own within 0.7 Å: V (0.8 Å from the guest).", "guest's nearest atoms' distances, Å": {"Si": [2.15, 2.3, 2.34, 2.42, 2.62, 2.76], "V": [2.45]}, "guest's Bader charge, e": -1.5, "guest's Bader volume, Å³": 16.5, "quanta of the guest's vibrations, meV": [29, 35, 47], "relaxation volume, Å³": 8.6, "strain energy of the fixed cell, eV": 0.02, "atoms around the guest (x y z from it, Å)": "Si 1.81 1.14 0.19; Si 0.35 -1.04 -2.02; Si 1.61 -1.68 0.23; Si 0.33 0.34 2.37; V 0.35 1.59 -1.84; Si -0.79 2.49 0.25; Si -1.93 0.29 -1.95; Si -1.82 -0.94 2.28; Si -0.76 -2.97 0.20; Si -3.00 0.97 0.23; Si 2.64 0.29 -1.93; V 0.39 -2.29 2.35; Si -2.98 -1.57 0.18; V -1.89 1.68 2.35"}}}, "run_times": ["a perfect crystal, relaxed in r²SCAN in VASP, 4 runs (1 to 9 atoms): 64 to 695 s each on 32 vCPUs (AMD EPYC, Intel Xeon).", "a perfect crystal, relaxed in PBEsol in VASP, 3 runs (1 to 9 atoms): 35 to 189 s each on 32 vCPUs (AMD EPYC, Intel Xeon).", "a perfect crystal, relaxed in RPBE in VASP, 3 runs (1 to 9 atoms): 33 to 356 s each on 32 vCPUs (AMD EPYC, Intel Xeon).", "a perfect crystal, relaxed in r²SCAN+rVV10 in VASP, 3 runs (1 to 9 atoms): 77 to 387 s each on 32 vCPUs (AMD EPYC).", "a reference gas, relaxed in r²SCAN in VASP, with its vibrations, 3 runs (2 to 3 atoms): 197 to 384 s each on 16 vCPUs (AMD EPYC).", "a reference gas, relaxed in PBEsol in VASP, with its vibrations, 3 runs (2 to 3 atoms): 159 to 232 s each on 16 vCPUs (AMD EPYC).", "a reference gas, relaxed in RPBE in VASP, with its vibrations, 3 runs (2 to 3 atoms): 90 to 222 s each on 16 vCPUs (AMD EPYC, Intel Xeon).", "a reference gas, relaxed in r²SCAN+rVV10 in VASP, with its vibrations, 3 runs (2 to 3 atoms): 550 to 1,131 s each on 16 vCPUs (AMD EPYC, Intel Xeon).", "single points in r²SCAN and r²SCAN+rVV10 in VASP, with Bader charges by critic2, and r²SCAN's levels on the fine mesh, 10 runs (161 to 163 atoms): 5,026 to 11,291 s each on 32 vCPUs (AMD EPYC, Intel Xeon).", "a PBEsol single point in VASP, on the coarse mesh, 10 runs (161 to 163 atoms): 1,074 to 1,896 s each on 16 vCPUs (AMD EPYC, Intel Xeon).", "a RPBE single point in VASP, on the coarse mesh, 10 runs (161 to 163 atoms): 1,184 to 2,137 s each on 16 vCPUs (AMD EPYC).", "a search for forms and paths with the learned potential PET-MAD-S 1.6, which only proposes structures (163 atoms): 2,116 s on 8 vCPUs (AMD EPYC).", "a search for forms and paths with the learned potential PET-OMat-S 1.0, which only proposes structures (163 atoms): 1,111 s on 8 vCPUs (Intel Xeon).", "the choice of the next runs, with any further paths from the learned potential PET-MAD-S 1.6, 9 runs: 2 to 5 s each on 4 vCPUs (AMD EPYC, Intel Xeon).", "a r²SCAN single point in VASP, to screen a proposed structure, 72 runs (161 to 163 atoms): 827 to 3,108 s each on 16 vCPUs (AMD EPYC, Intel Xeon).", "a r²SCAN relaxation in VASP, with the guest's force constants, 7 runs (162 to 163 atoms): 2,641 to 7,804 s each on 32 vCPUs (AMD EPYC, Intel Xeon).", "a r²SCAN search for a saddle in VASP, with the guest's force constants and a descent to its ends, 8 runs (163 atoms): 3,361 to 13,293 s each on 32 vCPUs (AMD EPYC, Intel Xeon).", "a r²SCAN search for a saddle in VASP, from an elastic band, with the guest's force constants and a descent to its ends, 4 runs (163 atoms): 8,223 to 10,396 s each on 32 vCPUs (AMD EPYC, Intel Xeon).", "PBEsol single points in VASP, with and without spin, 4 runs (162 to 163 atoms): 3,017 to 4,734 s each on 16 vCPUs (AMD EPYC, Intel Xeon).", "a search for single sites' forms with the learned potential PET-MAD-S 1.6, which only proposes structures, 2 runs (161 atoms): 650 to 816 s each on 4 vCPUs (AMD EPYC).", "a search for single sites' forms with the learned potential PET-OMat-S 1.0, which only proposes structures, 2 runs (161 atoms): 433 to 639 s each on 4 vCPUs (AMD EPYC).", "a r²SCAN relaxation in VASP, 2 runs (161 atoms): 1,402 to 1,714 s each on 32 vCPUs (AMD EPYC, Intel Xeon).", "a search for the guest's forms at a vacancy with the learned potential PET-MAD-S 1.6, which only proposes structures, 4 runs (162 atoms): 309 to 548 s each on 8 vCPUs (AMD EPYC, Intel Xeon).", "a search for the guest's forms at a vacancy with the learned potential PET-OMat-S 1.0, which only proposes structures, 2 runs (162 atoms): 136 to 141 s each on 8 vCPUs (Intel Xeon)."]}